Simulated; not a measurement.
{"material": "Fd-3m Fe₃O₄(100) on P4mm BaTiO₃(100)", "family": "metals on semiconductors and insulators", "design": {"substrate": "BaTiO3", "film": "Fe3O4", "fit": 1}, "method": "One abrupt interface between two stoichiometric slabs in vacuum, at 0 K, with the film strained to the substrate. Indices are on the axes of each space group's standard setting. Each crystal was relaxed beforehand in r²SCAN+rVV10 in VASP. The learned potential PET-MAD ranked its faces and endings, and with D3 chose the arrangement, and but for magnetic metals and some other magnets set the film's thinning and inner displacements and each slab's far face, which DFT holds as they are. r²SCAN+rVV10 in our DFT code (PAW, 480 eV, dipole correction) relaxed up to 6 Å on each side of the interface, and the same atoms of each slab alone, for up to three pairs of endings. The values are those of the pair with the highest work of separation less the cost of its two cuts, which is the potential's less what the bare slabs gain in DFT. Band edges are those of the unstrained bulk crystals in HSE06, plus any spin–orbit shift from r²SCAN in VASP, lined up by the atoms' potentials in each slab's middle, and followed to the interface along any field there.", "check_against_measurements": {"summary": "The barriers were compared with published measurements on 249 pairs, whatever face was measured and with a pair's two barriers related by its measured gap, and were 0.45 eV off for electrons and 0.53 for holes (root mean square), with the largest misses on wide gaps. Their differences between two substrates under one metal beat predicting none, though for electrons only narrowly without the gaps of over 5 eV, but those between two metals on one substrate didn't: they were 0.44 eV off against 0.38, though 70% of those measured at 0.2 eV or more had the right sign. The works were compared with those of 62 pairs, mostly from liquid drops on ceramics or glass and then raised by 28% (the median by which the solid metals' calculated surface energies exceed their liquids' measured surface tensions), and were 0.76 J/m² too high on average, most of all on nitrides, SiC and diamond, and their differences were worse than predicting none (1.04 against 0.54 J/m²). The dipole is unchecked. Where two metals' barriers were calculated to differ by 0.65 eV or more, the measured difference was typically a third of that, so a ranking of metals is the calculation's, and may not hold in real contacts. The 25 electron barriers that were calculated at 0.6 eV or less, with 1.5 eV or more for holes, were 0.5 eV too low on average. About a fifth of the library was added after this comparison: most of its magnets, ordered alloys and semimetals, every crystal of over 24 atoms, and those with Pr, Nd or a noble gas. Eleven electron barriers with those metals, seven of them Cr's, were then 0.77 eV off, or 0.43 without Cr on BN, which was 2.2 eV too low. Three more were stopped unfinished.", "properties": {"electron barrier": {"bar": "missed, with an error in a change of substrate of 0.63 eV, against a bar of 0.40 and 1.31 for predicting no change", "least_change_taken_as_resolved": "0.65 eV"}, "hole barrier": {"bar": "missed, with an error in a change of substrate of 0.80 eV, against a bar of 0.40 and 1.71 for predicting no change", "least_change_taken_as_resolved": "0.8 eV"}}, "failed": {"a barrier's change between two metals on one substrate": "an error of 0.44 eV, against a bar of 0.40 and 0.38 for predicting no change", "work of separation": "an error in a change of 1.04 J/m², against a bar of 0.45 and 0.54 for predicting no change"}}, "known_limit": "Against measurements of liquid metals on crystals with a gap, this method's works of separation did worse than predicting no change. They are those of ideal, clean faces, and can be many times the measured ones, above all on diamond, SiC and nitrides.", "warnings": ["r²SCAN often makes a magnetic metal's moments too large, as it may Fe₃O₄'s.", "Nothing tests how far the two crystals would react in time, or whether this interface could be grown. Other faces, endings or oxygen contents can give very different values."], "caution": "Some of these results are doubtful; see the notes after them.", "substrate": {"formula": "BaTiO3", "space_group": "P4mm", "lattice_lengths_A": [3.976, 3.976, 4.038], "face": "(100)", "cells_in_the_ending": 1, "outer_planes_before_relaxing": "TiO₂, BaO at 2.0 Å", "on_the_relaxed_bare_face": "each element's outermost atom lies at a depth of 0.0 Å for O, 0.1 Å for Ti and 1.9 Å for Ba", "hse06_gap_eV": 3.28, "r2scan_rvv10_gap_without_spin_orbit_coupling_eV": 2.21, "spin_orbit_coupling_included": true, "bare_ionisation_energy_eV": 7.46, "bare_electron_affinity_eV": 4.17}, "film": {"formula": "Fe3O4", "space_group": "Fd-3m", "lattice_lengths_A": [8.33, 8.33, 8.33], "face": "(100)", "cells_in_the_ending": 1, "outer_planes_before_relaxing": "Fe, Fe₂O₄ at 1.0 Å, Fe at 2.1 Å", "on_the_relaxed_bare_face": "each element's outermost atom lies at a depth of 0.0 Å for Fe and 0.4 Å for O", "note": "The lattice lengths are the unstrained crystal's, and the bare levels the strained film's.", "bare_work_function_eV": 3.53}, "fit": "1 cell of Fe₃O₄(100) on 2 of BaTiO₃(100), with [01-1] along [011], in 32.1 Å² and 92 atoms; the film is strained by −3.0% and −4.5% in the plane and +4.2% along its normal", "values": {"electron_barrier_eV": 0.15, "hole_barrier_eV": 3.13, "work_of_separation_J_per_m2": 2.12, "shortest_distance_across_A": 1.92, "interface_dipole_eV": -0.8}, "standard_errors": {"electron_barrier_eV": 0.2, "hole_barrier_eV": 0.2, "interface_dipole_eV": 0.2}, "definitions": {"electron_barrier_eV": "The substrate's conduction edge less the Fermi level.", "hole_barrier_eV": "The Fermi level less the substrate's valence edge.", "work_of_separation_J_per_m2": "The energy to part the interface into two relaxed slabs, with the film still strained.", "shortest_distance_across_A": "The shortest distance between an atom of the substrate and one of the film.", "interface_dipole_eV": "How far joining raises the film's levels against the substrate's, from where a common vacuum level puts them.", "standard_errors": "Rough allowances for tied endings, a field in a slab, charge in r²SCAN's bands or a semimetal's gap on the k-mesh. They aren't statistical, and leave out the method's own error."}, "search": ["the learned potential PET-MAD, with D3's dispersion, relaxed 32 placings of 4 pairs of endings, and has a work of separation of 3.55 J/m² for this one", "BaTiO₃ ends, before relaxing and in one cell of its face, in TiO₂, BaO at 2.0 Å", "Fe₃O₄ ends, before relaxing and in one cell of its face, in Fe, Fe₂O₄ at 1.0 Å, Fe at 2.1 Å", "the potential has no spin, and was given V in place of Fe", "in the search, magnetic Fe₃O₄ kept its bulk's structure throughout"], "other_endings": ["in the same DFT with Fe₃O₄ ending in Fe₂O₄, Fe at 1.1 Å, Fe₂O₄ at 2.1 Å, which ranks 0.37 J/m² behind: electron barrier 0.66 eV, hole barrier 2.62 eV, dipole +0.02 eV and work of separation 2.15 J/m², with a bare work function of 4.86 eV for Fe₃O₄ and Fe–O nearest across (its joined cell's furthest atom, of Ti, moved 0.24 Å)"], "bonding": "shortest distance across 1.92 Å (Fe–O, the film's atom first); contacts within 1.17 times their covalent radii and 0.7 Å of both atoms' shortest: Fe–O 12.5 per nm² at 1.92–2.27 Å, O–Ti 6.2 per nm² at 2.04–2.13 Å, Fe–Ti 3.1 per nm² at 2.42 Å", "magnetism": ["bulk Fe₃O₄ is ferrimagnetic, with 3.8 µB on Fe (opposed) and 3.8 µB on Fe and 4.0 µB for each formula unit, which came lowest from 7 collinear starts in VASP's r²SCAN before it was relaxed, by 116 meV for each magnetic atom; longer and non-collinear orders weren't tried, and the real crystal's may differ", "in our DFT code's spheres, which differ from VASP's, its magnetic atoms nearest the interface have 3.3 µB on Fe, against 3.2 µB on Fe at the bare face; inside the slab they have 3.5 µB on Fe", "with spins started as in the bulk, the joined cell has 26.2 µB, and its parts 25.9"], "moments_of_the_structures_atoms_bohr_magnetons": [0.0, 0.0, 0.0, -0.0, -0.0, 0.0, 0.0, 0.0, -0.0, -0.0, 0.0, -0.0, 0.01, -0.0, -0.0, 0.0, -0.0, 0.02, -0.0, -0.0, 0.0, -0.01, 0.03, 0.03, 0.03, 0.0, 0.0, 0.0, -0.0, -0.0, 0.0, 0.0, 0.0, -0.0, -0.0, 0.0, -0.0, 0.01, -0.0, -0.0, 0.0, -0.0, 0.02, -0.0, -0.0, -0.0, -0.0, 0.21, -0.11, -0.1, 0.05, 0.05, 3.69, 3.69, 0.46, 0.46, -3.46, 0.12, 0.12, 3.67, 3.65, 0.14, 0.14, -3.46, 0.09, 0.1, 3.56, 3.58, 0.08, 0.07, -3.46, 0.08, 0.07, 3.46, 3.51, 0.05, 0.07, -3.47, 0.07, 0.07, 3.56, 3.46, 0.07, 0.07, -3.46, 0.1, 0.1, 3.4, 3.38, -0.01, 0.02, -3.26], "structure": {"cell_A": [[3.976, 4.038, 0.0], [-3.976, 4.038, 0.0], [0.0, 0.0, 44.8]], "symbols": "Ba O Ti O O Ba O Ti O O Ba O Ti O O Ba O Ti O O Ba O Ti O O Ba O Ti O O Ba O Ti O O Ba O Ti O O Ba O Ti O O Ba O Ti O O O O Fe Fe O O Fe O O Fe Fe O O Fe O O Fe Fe O O Fe O O Fe Fe O O Fe O O Fe Fe O O Fe O O Fe Fe O O Fe", "substrate_atoms": 50, "positions_from_the_learned_potential_A": [[0.01, 0.02, 6.95], [-2.0, 6.01, 6.91], [2.0, 2.07, 8.8], [1.99, 3.97, 8.81], [-0.01, 1.98, 8.82], [0.0, 0.01, 10.86], [-1.99, 6.01, 10.85], [1.99, 2.09, 12.82], [1.99, 3.95, 12.82], [-0.0, 1.97, 12.82], [-0.0, 0.01, 14.81], [-1.99, 6.01, 14.81], [1.99, 2.09, 16.79], [1.99, 3.95, 16.79], [-0.0, 1.97, 16.79], [-0.0, 0.01, 18.78], [-1.99, 6.01, 18.78], [1.98, 2.06, 20.69], [1.98, 3.96, 20.76], [0.01, 1.98, 20.77], [0.02, 8.04, 22.65], [1.93, 2.06, 22.87], [1.96, 2.03, 24.73], [1.95, 4.02, 24.94], [-0.01, 2.07, 24.95], [0.01, 4.06, 6.95], [1.98, 6.01, 6.91], [-1.97, 2.07, 8.8], [-1.99, 3.97, 8.81], [-0.01, 6.02, 8.82], [0.0, 4.05, 10.86], [1.99, 6.01, 10.85], [-1.99, 2.09, 12.82], [-1.99, 3.95, 12.82], [-0.0, 6.01, 12.82], [-0.0, 4.05, 14.81], [1.99, 6.01, 14.81], [-1.99, 2.09, 16.79], [-1.99, 3.95, 16.79], [-0.0, 6.01, 16.79], [-0.0, 4.05, 18.78], [1.99, 6.01, 18.78], [-1.98, 2.04, 20.73], [-1.98, 3.97, 20.8], [-0.01, 6.02, 20.81], [-0.02, 4.03, 22.76], [2.04, 5.96, 22.75], [2.11, 5.88, 24.67], [-2.08, 4.05, 24.72], [-0.01, 6.11, 24.73], [-2.3, 4.27, 37.89], [-0.24, 6.37, 37.89], [3.7, 4.31, 37.85], [1.71, 6.33, 37.85], [1.75, 4.35, 37.81], [-0.31, 2.25, 37.81], [-1.27, 5.32, 36.77], [1.75, 6.29, 35.72], [3.66, 4.35, 35.72], [-0.27, 2.29, 35.68], [1.71, 4.31, 35.68], [1.68, 2.33, 35.64], [-0.24, 4.27, 35.64], [0.72, 7.34, 34.6], [1.68, 4.27, 33.55], [-0.24, 2.33, 33.55], [-0.27, 4.31, 33.51], [1.71, 2.29, 33.51], [-2.22, 4.35, 33.47], [-0.31, 6.29, 33.47], [2.71, 5.32, 32.43], [1.75, 2.25, 31.38], [-0.31, 4.35, 31.38], [-0.27, 6.33, 31.34], [-2.26, 4.31, 31.34], [1.68, 6.37, 31.3], [3.74, 4.27, 31.3], [0.72, 3.3, 30.26], [-2.3, 4.27, 29.21], [-0.24, 6.37, 29.21], [3.7, 4.31, 29.17], [1.71, 6.33, 29.17], [1.75, 4.35, 29.13], [-0.31, 2.25, 29.13], [-1.27, 5.32, 28.09], [1.75, 6.29, 27.04], [3.66, 4.35, 27.04], [-0.27, 2.29, 27.0], [1.71, 4.31, 27.0], [1.68, 2.33, 26.96], [-0.24, 4.27, 26.96], [0.72, 7.34, 25.92]], "relaxed_positions_A": [[0.01, 0.02, 6.95], [-2.0, 6.01, 6.91], [2.0, 2.07, 8.8], [1.99, 3.97, 8.81], [-0.01, 1.98, 8.82], [0.0, 0.01, 10.86], [-1.99, 6.01, 10.85], [1.99, 2.09, 12.82], [1.99, 3.95, 12.82], [0.0, 1.97, 12.82], [0.0, 0.01, 14.81], [-1.99, 6.01, 14.81], [1.99, 2.09, 16.79], [1.99, 3.95, 16.79], [0.0, 1.97, 16.79], [0.0, 0.01, 18.78], [-1.99, 6.01, 18.78], [1.98, 2.09, 20.75], [1.98, 3.95, 20.76], [0.0, 1.97, 20.76], [0.0, 8.06, 22.69], [1.95, 2.02, 22.79], [1.98, 1.98, 24.74], [2.04, 4.01, 24.84], [0.02, 1.99, 24.84], [0.01, 4.06, 6.95], [1.98, 6.01, 6.91], [-1.97, 2.07, 8.8], [-1.99, 3.97, 8.81], [-0.01, 6.02, 8.82], [0.0, 4.05, 10.86], [1.99, 6.01, 10.85], [-1.99, 2.09, 12.82], [-1.99, 3.95, 12.82], [0.0, 6.01, 12.82], [0.0, 4.05, 14.81], [1.99, 6.01, 14.81], [-1.99, 2.09, 16.79], [-1.99, 3.95, 16.79], [0.0, 6.01, 16.79], [0.0, 4.05, 18.78], [1.99, 6.01, 18.78], [-1.98, 2.08, 20.75], [-1.98, 3.95, 20.79], [-0.0, 6.01, 20.79], [-0.0, 4.03, 22.8], [2.03, 5.98, 22.76], [2.07, 5.94, 24.69], [-2.04, 4.05, 24.69], [-0.02, 6.06, 24.68], [-2.16, 4.17, 37.96], [-0.1, 6.27, 37.96], [3.84, 4.21, 37.92], [1.86, 6.23, 37.92], [1.89, 4.25, 37.88], [-0.17, 2.15, 37.88], [-1.13, 5.22, 36.83], [1.89, 6.19, 35.79], [3.81, 4.25, 35.79], [-0.13, 2.19, 35.75], [1.86, 4.21, 35.75], [1.82, 2.23, 35.71], [-0.1, 4.17, 35.71], [0.86, 7.24, 34.66], [1.82, 4.17, 33.62], [-0.1, 2.23, 33.62], [-0.13, 4.21, 33.58], [1.86, 2.19, 33.58], [-2.08, 4.25, 33.54], [-0.17, 6.19, 33.54], [2.85, 5.22, 32.49], [1.93, 2.11, 31.47], [-0.07, 4.21, 31.51], [-0.08, 6.22, 31.3], [-2.04, 4.16, 31.42], [1.86, 6.26, 31.32], [3.89, 4.19, 31.37], [0.89, 3.16, 30.33], [-2.11, 4.1, 29.28], [-0.07, 6.17, 29.23], [3.88, 4.12, 29.36], [1.93, 6.15, 28.92], [1.91, 4.18, 29.17], [-0.09, 2.11, 29.17], [-1.12, 5.15, 28.09], [1.83, 6.21, 26.79], [3.77, 4.29, 27.29], [-0.13, 2.2, 27.1], [1.82, 4.16, 27.05], [1.92, 2.1, 26.78], [-0.06, 4.08, 27.08], [0.59, 7.42, 25.89]], "largest_force_eV_per_A": 0.068}, "notes_on_the_results": {"warnings": ["The Fermi level has reached r²SCAN's own conduction band, whose carriers hold it back, so the barriers are less sure. The edges are read just behind the relaxed atoms."]}, "run_times": ["structure search with the learned potential PET-MAD and D3 (92 atoms): 224 s on 16 vCPUs (AMD EPYC).", "r²SCAN+rVV10 potentials and edges of a bulk crystal in our DFT code (5 atoms): 7 s on 16 vCPUs (Intel Xeon).", "HSE06 band edges of a bulk crystal in our DFT code (5 atoms): 14 s on 16 vCPUs (Intel Xeon).", "r²SCAN+rVV10 relaxation of a slab in our DFT code, 8 runs (42 to 92 atoms): 38 to 2,555 s each on 16 vCPUs (AMD EPYC, Intel Xeon).", "r²SCAN+rVV10 single point of a slab in our DFT code, 5 runs (42 to 92 atoms): 59 to 456 s each on 16 vCPUs (AMD EPYC)."]}